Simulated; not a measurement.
{"formula": "Ba3Ag4Al7", "space_group": "C2/m", "property": "orbital make-up of the electronic states", "method": {"name": "r²SCAN, with Löwdin's projections of the states", "program": "our DFT code", "known_error": "In our tests on 61 crystals, our DFT code and VASP agreed within 0.05 eV on a centre and 1 point on a share nine times in ten, but another choice of orbitals often changes a share by 10 to 60% of itself, and typically moves a centre by 0.1 eV, or by 0.3 for an early metal's d and 0.7 for a metal's p."}, "notes": ["Our DFT code projects the states on free atoms' orbitals, made orthogonal by Löwdin's method, and our own script averages over energy, so counts and shares are approximate.", "A shell's centre is the mean energy of the middle 80% of its filled states, over all its element's atoms, and its marks are the means around their 10% and 90% points. Its count includes its share of the bonds, so a formally empty shell has one too.", "Energies are from the Fermi level, and states are counted down to −12 eV, or −17 for Ba 5p and Al 3p. A shell may have gaps between its marks, so its centre is a mean and needn't be a level. Weight in a distant band can pull a mark far out, and the centre too.", "Densities of states are of both spins, and are converged to about 5%, except beside narrow peaks and in dips. Those at the Fermi level are averaged over about 0.1 eV, so beside a steep edge they take in its tail.", "The rest of the states lies in shells that aren't named, such as most elements' outer s, or in no orbital, as between the atoms. Most metals' empty p shells aren't projected on, so their neighbours' counts and shares take in part of that weight.", "The empty d shell of Ba is projected on for the shares, and not for the counts.", "The d shell of Ba is wide enough to take in part of the neighbours' states, so its weight at the Fermi level can be too high.", "These states are calculated without spin–orbit coupling, which would split Ba 5p."], "caution": "The crystal's structure or ground state is in some doubt; see the notes after the results.", "structure": {"cell": {"a": 17.414, "b": 4.439, "c": 10.864, "beta": 124.62}, "sites": [["Ba", "2a", 0, 0, 0], ["Ba", "4i", 0.2914, 0, 0.3302], ["Ag", "4i", 0.1217, 0, 0.8295], ["Ag", "4i", 0.3721, 0, 0.7187], ["Al", "2c", 0, 0, 0.5], ["Al", "4i", 0.088, 0, 0.3691], ["Al", "4i", 0.3074, 0, 0.9972], ["Al", "4i", 0.5231, 0, 0.709]], "relaxed_in": "r²SCAN", "starting_structure": "a guess, made by putting other elements into a known structure and scaling its cell"}, "values": {"filled_shells": {"Ba 5p": {"electrons_per_atom": 6.0, "centre_eV": -13.79, "lower_mark_eV": -14.1, "upper_mark_eV": -13.2}, "Ag 4d": {"electrons_per_atom": 9.8, "centre_eV": -5.53, "lower_mark_eV": -6.3, "upper_mark_eV": -4.8}, "Al 3p": {"electrons_per_atom": 2.5, "centre_eV": -2.81, "lower_mark_eV": -7.0, "upper_mark_eV": -0.5}}, "states_at_the_fermi_level_per_eV_per_atom": 0.39, "mean_states_per_eV_per_atom_in_ranges_from_the_fermi_level": {"−1.5 to 0 eV": 0.47, "−0.3 to 0 eV": 0.34, "0 to 0.3 eV": 0.41, "0 to 1.5 eV": 0.44}, "shares_at_the_fermi_level_percent": {"Al 3p": 48, "Ba 5d": 32, "Ag 4d": 4, "the rest": 17}, "states_at_the_fermi_level_per_eV_per_atom_of_its_element": {"Ba 5d": 0.57, "Ag 4d": 0.05, "Al 3p": 0.37}}, "ground_state": {"method": "r²SCAN", "program": "our DFT code", "energy_above_hull_meV_per_atom": 96, "magnetic_order": "none"}, "notes_on_the_results": {"notes": ["Within 1.5 eV of the Fermi level the density of states, per eV and atom and averaged over about 0.1 eV, is highest (0.60) at −1.05 eV. Within 1.5 eV of the Fermi level it is lowest (0.31) at −0.25 eV.", "The remaining notes are on the crystal's structure and ground state.", "The crystal's relaxation moved far from the starting structure.", "Started from a learned potential's guess instead, DFT relaxes the crystal into another form, with space group C2/m and 24.36 Å³ per atom, which is 10 meV per atom lower, and which the energy above the hull doesn't count."]}, "run_times": {"this_property": ["Our DFT code, r²SCAN single point with density of states, 2 runs (14 atoms, 9×9×9 k-mesh, 16×16×16 k-mesh for the density of states): 6.7 to 6.8 min each on 16 vCPUs (AMD EPYC).", "Of these, the runs added for the analysis of the shells (methods run: r²SCAN) used 1.8 vCPU-hours.", "Of these, the runs added for the analysis of the Fermi level (methods run: r²SCAN) used 1.8 vCPU-hours.", "A calculation may also rest on runs that weren't added for it."]}}